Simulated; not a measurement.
{"material": "P4₁2₁2 SiO₂(100) on F-43m CdSe(110)", "family": "junctions of semiconductors and insulators", "design": {"substrate": "CdSe F-43m", "film": "SiO2 P4_12_12", "fit": 1}, "method": "One abrupt interface between two stoichiometric slabs in vacuum, at 0 K, with the film strained to the substrate. Indices are on the axes of each space group's standard setting. Each crystal was relaxed beforehand in r²SCAN+rVV10 in VASP. The learned potential PET-MAD ranked its faces and endings, and with D3 chose the arrangement, and but for magnetic metals and some other magnets set the film's thinning and inner displacements and each slab's far face, which DFT holds as they are. r²SCAN+rVV10 in our DFT code (PAW, 480 eV, dipole correction) relaxed up to 6 Å on each side of the interface, and the same atoms of each slab alone, for up to three pairs of endings. The values are those of the pair whose joined cell has the lowest energy in that DFT, once their unlike far faces are allowed for. The joined cells have the same atoms, and what one far face costs more than another is taken from single points of the same method, on slabs as wide as one repeat of the ending, which have those far faces, as the potential relaxed them, under the same top. Band edges are those of the unstrained bulk crystals in HSE06, plus any spin–orbit shift, lined up by the atoms' potentials in each slab's middle, and followed to the interface along any field there. The spin–orbit shifts of CdSe are from r²SCAN in VASP.", "check_against_measurements": {"summary": "The valence offsets were compared with published measurements on 103 pairs, whatever face was measured, and the conduction offsets on 40, many of them derived from measured gaps. They were 0.91 and 0.93 eV off (root mean square). Half of the valence offsets were within 0.38 eV, but 19 missed by over 1 eV, and the worst by 3.9 eV. Sorted afterwards, those with a face that is said to be made neutral by a partly filled plane, or with a warning of a field, did no better than predicting no change, and those with a gap of over 6 eV were about 1.2 eV off. The work and the dipole are unchecked. About a fifth of the library was added after this comparison: most of its magnets, ordered alloys and semimetals, every crystal of over 24 atoms, and those with Pr, Nd or a noble gas.", "properties": {"valence offset": {"bar": "missed, with a mean error in a change of 0.92 eV, against a bar of 0.35 and 1.76 for predicting no change", "least_change_taken_as_resolved": "0.95 eV"}, "conduction offset": {"bar": "missed, with a mean error in a change of 0.70 eV, against a bar of 0.35 and 1.42 for predicting no change", "least_change_taken_as_resolved": "0.95 eV"}}}, "known_limit": "Our DFT code often warns that a k-mesh, which is shifted off Γ, lacks the crystal's symmetry. For 107 bulk crystals with that warning, the HSE06 gaps were within 0.1 eV of VASP's. Its effect on the slabs is untested.", "warnings": ["Nothing tests how far the two crystals would react in time, or whether this interface could be grown. Other faces, endings or oxygen contents can give very different values."], "caution": "Some of these results are doubtful; see the notes after them.", "substrate": {"formula": "CdSe", "space_group": "F-43m", "lattice_lengths_A": [6.111, 6.111, 6.111], "face": "(110)", "cells_in_the_ending": 1, "outer_planes_before_relaxing": "CdSe, CdSe at 2.2 Å", "on_the_relaxed_bare_face": "each element's outermost atom lies at a depth of 0.0 Å for Se and 0.7 Å for Cd", "hse06_gap_eV": 1.39, "r2scan_rvv10_gap_without_spin_orbit_coupling_eV": 1.01, "spin_orbit_coupling_included": true, "bare_ionisation_energy_eV": 6.18, "bare_electron_affinity_eV": 4.79}, "film": {"formula": "SiO2", "space_group": "P4_12_12", "lattice_lengths_A": [4.954, 4.954, 6.855], "face": "(100)", "cells_in_the_ending": 1, "outer_planes_before_relaxing": "O, SiO at 1.6 Å, SiO at 2.0 Å, O at 2.5 Å", "on_the_relaxed_bare_face": "each element's outermost atom lies at a depth of 0.0 Å for O and 1.5 Å for Si", "note": "The lattice lengths are the unstrained crystal's, and the bare levels the strained film's.", "hse06_gap_eV": 7.56, "r2scan_rvv10_gap_without_spin_orbit_coupling_eV": 6.27, "spin_orbit_coupling_included": false, "bare_ionisation_energy_eV": 10.86, "bare_electron_affinity_eV": 3.31}, "fit": "3 cells of SiO₂(100) on 4 of CdSe(110), in 105.6 Å² and 232 atoms; the film is strained by +2.9% and +0.7% in the plane and −0.4% along its normal", "values": {"valence_offset_eV": -3.42, "conduction_offset_eV": 2.74, "work_of_separation_J_per_m2": null, "shortest_distance_across_A": 2.28, "interface_dipole_eV": 1.26, "alignment": "straddling (type I), with the lower conduction edge in CdSe and the higher valence edge in CdSe"}, "standard_errors": {}, "definitions": {"valence_offset_eV": "The film's valence edge less the substrate's.", "conduction_offset_eV": "The film's conduction edge less the substrate's.", "work_of_separation_J_per_m2": "The energy to part the interface into two relaxed slabs, with the film still strained.", "shortest_distance_across_A": "The shortest distance between an atom of the substrate and one of the film.", "interface_dipole_eV": "How far joining raises the film's levels against the substrate's, from where a common vacuum level puts them."}, "search": ["CdSe ends, before relaxing and in one cell of its face, in CdSe, CdSe at 2.2 Å", "SiO₂ ends, before relaxing and in one cell of its face, in O, SiO at 1.6 Å, SiO at 2.0 Å, O at 2.5 Å", "SiO₂ is chiral, and the search may have laid it in either hand"], "other_endings": null, "bonding": "shortest distance across 2.28 Å (Si–Se, the film's atom first); contacts within 1.17 times their covalent radii and 0.7 Å of both atoms' shortest: Si–Se 1.9 per nm² at 2.28–2.32 Å, O–Cd 4.7 per nm² at 2.29–2.34 Å", "structure": {"cell_A": [[8.642, 0.0, 0.0], [0.0, 12.222, 0.0], [0.0, 0.0, 56.0]], "symbols": "Cd Se Cd Se Cd Se Cd Se Cd Se Cd Se Cd Se Cd Se Cd Se Cd Se Cd Se Cd Se Cd Se Cd Se Cd Se Cd Se Cd Se Cd Se Cd Se Cd Se Cd Se Cd Se Cd Se Cd Se Cd Se Cd Se Cd Se Cd Se Cd Se Cd Se Cd Se Cd Se Cd Se Cd Se Cd Se Cd Se Cd Se Cd Se Cd Se Cd Se Cd Se Cd Se Cd Se Cd Se O Si O O Si O O Si O O Si O O Si O O Si O O Si O O Si O O Si O O Si O O Si O O Si O O Si O O Si O O Si O O Si O O Si O O Si O O Si O O Si O O Si O O Si O O Si O O Si O O Si O O Si O O Si O O Si O O Si O O Si O O Si O O Si O O Si O O Si O O Si O O Si O O Si O O Si O O Si O O Si O O Si O O Si O O Si O O Si O O Si O O Si O O Si O O Si O", "substrate_atoms": 88, "positions_from_the_learned_potential_A": [[0.0, 0.48, 7.32], [2.17, 1.69, 6.59], [2.17, 3.07, 8.81], [0.0, 4.6, 8.98], [0.01, 0.04, 11.14], [2.16, 1.57, 11.05], [2.16, 3.06, 13.24], [0.0, 4.58, 13.24], [0.0, 0.0, 15.4], [2.16, 1.53, 15.4], [2.16, 3.06, 17.56], [0.0, 4.58, 17.56], [0.0, 0.0, 19.72], [2.16, 1.53, 19.72], [2.16, 3.06, 21.88], [0.0, 4.58, 21.88], [8.56, 0.2, 23.87], [2.18, 1.53, 24.01], [2.23, 3.22, 26.07], [8.6, 4.5, 25.84], [0.45, 0.23, 27.58], [2.07, 2.08, 28.38], [0.0, 6.59, 7.32], [2.17, 7.8, 6.59], [2.17, 9.18, 8.81], [0.0, 10.71, 8.98], [0.01, 6.15, 11.14], [2.16, 7.68, 11.05], [2.16, 9.17, 13.24], [0.0, 10.69, 13.24], [0.0, 6.11, 15.4], [2.16, 7.64, 15.4], [2.16, 9.17, 17.56], [0.0, 10.69, 17.56], [0.0, 6.11, 19.72], [2.16, 7.64, 19.72], [2.16, 9.17, 21.88], [0.0, 10.69, 21.88], [0.05, 6.27, 23.92], [2.22, 7.72, 24.19], [2.02, 9.26, 26.57], [8.58, 10.64, 25.83], [8.03, 5.89, 27.95], [1.72, 7.36, 28.54], [4.33, 0.48, 7.32], [6.49, 1.69, 6.59], [6.49, 3.07, 8.81], [4.32, 4.6, 8.98], [4.33, 0.04, 11.14], [6.49, 1.57, 11.05], [6.48, 3.06, 13.24], [4.32, 4.58, 13.24], [4.32, 0.0, 15.4], [6.48, 1.53, 15.4], [6.48, 3.06, 17.56], [4.32, 4.58, 17.56], [4.32, 0.0, 19.72], [6.48, 1.53, 19.72], [6.48, 3.06, 21.88], [4.32, 4.58, 21.88], [4.36, 0.03, 24.01], [6.42, 1.66, 24.25], [6.64, 2.89, 26.84], [4.51, 4.52, 26.18], [3.74, 0.14, 28.05], [6.43, 0.4, 28.47], [4.33, 6.59, 7.32], [6.49, 7.8, 6.59], [6.49, 9.18, 8.81], [4.32, 10.71, 8.98], [4.33, 6.15, 11.14], [6.49, 7.68, 11.05], [6.48, 9.17, 13.24], [4.32, 10.69, 13.24], [4.32, 6.11, 15.4], [6.48, 7.64, 15.4], [6.48, 9.17, 17.56], [4.32, 10.69, 17.56], [4.32, 6.11, 19.72], [6.48, 7.64, 19.72], [6.48, 9.17, 21.88], [4.32, 10.69, 21.88], [4.32, 6.12, 24.04], [6.46, 7.66, 24.0], [6.41, 9.18, 26.19], [4.2, 10.65, 26.1], [4.26, 6.39, 27.94], [6.38, 7.82, 28.35], [6.0, 11.46, 49.41], [6.0, 11.39, 47.9], [0.81, 5.86, 47.22], [1.54, 3.23, 47.16], [0.56, 4.38, 46.83], [6.77, 0.26, 46.94], [7.96, 4.02, 45.96], [6.93, 0.62, 45.39], [6.37, 2.11, 45.1], [8.49, 0.57, 44.95], [6.84, 3.62, 44.83], [6.07, 11.81, 44.49], [7.5, 3.76, 43.38], [5.83, 11.38, 42.95], [0.53, 5.77, 42.75], [1.37, 3.3, 42.63], [0.08, 4.25, 42.44], [6.7, 0.14, 42.0], [8.2, 4.13, 40.91], [6.99, 0.59, 40.48], [6.53, 2.12, 40.28], [8.57, 0.51, 40.17], [6.98, 3.64, 39.97], [6.12, 11.83, 39.53], [7.5, 3.76, 38.45], [5.83, 11.38, 38.01], [0.53, 5.77, 37.82], [1.37, 3.3, 37.7], [0.08, 4.25, 37.5], [6.7, 0.14, 37.06], [8.2, 4.13, 35.98], [6.99, 0.59, 35.54], [6.53, 2.12, 35.35], [8.57, 0.51, 35.23], [6.98, 3.64, 35.03], [6.23, 11.88, 34.46], [7.43, 3.71, 33.49], [5.88, 11.31, 32.99], [0.61, 5.59, 33.27], [1.25, 3.04, 33.02], [0.12, 4.15, 32.72], [6.48, 0.0, 31.79], [8.39, 4.37, 31.16], [7.43, 0.4, 30.55], [7.97, 1.91, 30.69], [0.03, 11.58, 30.47], [7.42, 3.39, 30.28], [7.41, 3.85, 28.76], [0.24, 7.38, 49.41], [0.24, 7.32, 47.9], [3.69, 1.78, 47.22], [4.43, 11.38, 47.16], [3.44, 0.31, 46.83], [1.01, 8.41, 46.94], [2.2, 12.17, 45.96], [1.17, 8.76, 45.39], [0.61, 10.26, 45.1], [2.73, 8.72, 44.95], [1.08, 11.77, 44.83], [0.31, 7.73, 44.49], [1.74, 11.91, 43.38], [0.07, 7.3, 42.95], [3.41, 1.7, 42.75], [4.25, 11.45, 42.63], [2.96, 0.18, 42.44], [0.93, 8.29, 42.0], [2.44, 0.06, 40.91], [1.23, 8.74, 40.48], [0.77, 10.27, 40.28], [2.81, 8.66, 40.17], [1.22, 11.79, 39.97], [0.36, 7.76, 39.53], [1.74, 11.91, 38.45], [0.07, 7.3, 38.01], [3.41, 1.7, 37.82], [4.25, 11.45, 37.7], [2.96, 0.18, 37.5], [0.93, 8.29, 37.06], [2.44, 0.06, 35.98], [1.23, 8.74, 35.54], [0.77, 10.27, 35.35], [2.81, 8.66, 35.23], [1.22, 11.79, 35.03], [0.53, 7.87, 34.41], [1.71, 11.76, 33.49], [0.02, 7.08, 33.12], [3.41, 1.45, 33.15], [4.27, 11.23, 32.85], [3.0, 12.2, 32.64], [0.38, 7.64, 31.63], [2.56, 12.14, 31.08], [1.67, 8.07, 30.76], [1.81, 9.66, 30.92], [2.91, 7.3, 31.44], [1.59, 11.12, 30.25], [1.95, 11.04, 28.7], [3.12, 3.31, 49.41], [3.12, 3.24, 47.9], [6.57, 9.93, 47.22], [7.31, 7.3, 47.16], [6.32, 8.46, 46.83], [3.89, 4.33, 46.94], [5.08, 8.1, 45.96], [4.05, 4.69, 45.39], [3.49, 6.19, 45.1], [5.61, 4.64, 44.95], [3.96, 7.69, 44.83], [3.19, 3.66, 44.49], [4.62, 7.84, 43.38], [2.95, 3.23, 42.95], [6.29, 9.84, 42.75], [7.13, 7.38, 42.63], [5.84, 8.33, 42.44], [3.81, 4.21, 42.0], [5.32, 8.2, 40.91], [4.11, 4.66, 40.48], [3.65, 6.2, 40.28], [5.69, 4.59, 40.17], [4.1, 7.71, 39.97], [3.24, 3.68, 39.53], [4.62, 7.84, 38.45], [2.95, 3.23, 38.01], [6.29, 9.84, 37.82], [7.13, 7.38, 37.7], [5.84, 8.33, 37.5], [3.81, 4.21, 37.06], [5.32, 8.2, 35.98], [4.11, 4.66, 35.54], [3.65, 6.2, 35.35], [5.69, 4.59, 35.23], [4.1, 7.71, 35.03], [3.33, 3.72, 34.46], [4.62, 8.02, 33.55], [2.86, 2.97, 33.13], [6.49, 9.81, 32.84], [7.06, 7.21, 33.2], [5.98, 8.29, 32.73], [3.39, 3.54, 31.7], [5.48, 7.91, 31.22], [4.68, 4.37, 31.27], [4.85, 5.56, 32.39], [5.89, 3.42, 30.88], [4.39, 6.72, 31.32], [4.38, 5.55, 30.11]], "relaxed_positions_A": [[0.0, 0.48, 7.32], [2.17, 1.69, 6.59], [2.17, 3.07, 8.81], [0.0, 4.6, 8.98], [0.01, 0.04, 11.14], [2.16, 1.57, 11.05], [2.16, 3.06, 13.24], [0.0, 4.58, 13.24], [0.0, 0.0, 15.4], [2.16, 1.53, 15.4], [2.16, 3.06, 17.56], [0.0, 4.58, 17.56], [0.0, 0.0, 19.72], [2.16, 1.53, 19.72], [2.16, 3.06, 21.88], [0.0, 4.58, 21.88], [8.56, 0.19, 23.87], [2.18, 1.53, 24.02], [2.23, 3.21, 26.08], [8.63, 4.53, 25.85], [0.42, 0.24, 27.6], [2.03, 2.1, 28.42], [0.0, 6.59, 7.32], [2.17, 7.8, 6.59], [2.17, 9.18, 8.81], [0.0, 10.71, 8.98], [0.01, 6.15, 11.14], [2.16, 7.68, 11.05], [2.16, 9.17, 13.24], [0.0, 10.69, 13.24], [0.0, 6.11, 15.4], [2.16, 7.64, 15.4], [2.16, 9.17, 17.56], [0.0, 10.69, 17.56], [0.0, 6.11, 19.72], [2.16, 7.64, 19.72], [2.16, 9.17, 21.88], [0.0, 10.69, 21.88], [0.05, 6.29, 23.9], [2.23, 7.72, 24.19], [2.03, 9.26, 26.52], [8.57, 10.65, 25.85], [8.02, 5.87, 27.97], [1.7, 7.38, 28.56], [4.33, 0.48, 7.32], [6.49, 1.69, 6.59], [6.49, 3.07, 8.81], [4.32, 4.6, 8.98], [4.33, 0.04, 11.14], [6.49, 1.57, 11.05], [6.48, 3.06, 13.24], [4.32, 4.58, 13.24], [4.32, 0.0, 15.4], [6.48, 1.53, 15.4], [6.48, 3.06, 17.56], [4.32, 4.58, 17.56], [4.32, 0.0, 19.72], [6.48, 1.53, 19.72], [6.48, 3.06, 21.88], [4.32, 4.58, 21.88], [4.35, 0.03, 24.0], [6.42, 1.66, 24.25], [6.66, 2.92, 26.77], [4.5, 4.52, 26.18], [3.72, 0.17, 28.09], [6.41, 0.33, 28.53], [4.33, 6.59, 7.32], [6.49, 7.8, 6.59], [6.49, 9.18, 8.81], [4.32, 10.71, 8.98], [4.33, 6.15, 11.14], [6.49, 7.68, 11.05], [6.48, 9.17, 13.24], [4.32, 10.69, 13.24], [4.32, 6.11, 15.4], [6.48, 7.64, 15.4], [6.48, 9.17, 17.56], [4.32, 10.69, 17.56], [4.32, 6.11, 19.72], [6.48, 7.64, 19.72], [6.48, 9.17, 21.88], [4.32, 10.69, 21.88], [4.33, 6.11, 24.03], [6.46, 7.67, 24.02], [6.39, 9.2, 26.19], [4.2, 10.68, 26.14], [4.23, 6.4, 27.92], [6.37, 7.81, 28.36], [6.0, 11.45, 49.41], [5.99, 11.38, 47.9], [0.8, 5.85, 47.22], [1.54, 3.22, 47.16], [0.56, 4.38, 46.83], [6.77, 0.25, 46.94], [7.95, 4.02, 45.96], [6.93, 0.61, 45.4], [6.37, 2.11, 45.1], [8.49, 0.56, 44.95], [6.84, 3.61, 44.83], [6.07, 11.8, 44.49], [7.5, 3.76, 43.38], [5.83, 11.37, 42.95], [0.53, 5.76, 42.75], [1.36, 3.3, 42.63], [0.07, 4.25, 42.44], [6.69, 0.13, 42.0], [8.2, 4.12, 40.91], [6.99, 0.58, 40.48], [6.53, 2.12, 40.28], [8.57, 0.51, 40.17], [6.98, 3.63, 39.97], [6.12, 11.82, 39.53], [7.5, 3.76, 38.45], [5.83, 11.37, 38.01], [0.53, 5.76, 37.82], [1.36, 3.3, 37.7], [0.07, 4.25, 37.5], [6.69, 0.13, 37.06], [8.2, 4.12, 35.98], [6.99, 0.58, 35.54], [6.53, 2.12, 35.35], [8.57, 0.51, 35.23], [6.98, 3.63, 35.03], [6.21, 11.86, 34.49], [7.43, 3.71, 33.49], [5.87, 11.3, 33.01], [0.61, 5.59, 33.25], [1.24, 3.04, 33.02], [0.12, 4.15, 32.71], [6.49, 0.01, 31.84], [8.38, 4.35, 31.15], [7.43, 0.37, 30.57], [7.97, 1.88, 30.69], [0.04, 11.56, 30.55], [7.42, 3.36, 30.27], [7.4, 3.81, 28.74], [0.24, 7.38, 49.41], [0.23, 7.31, 47.9], [3.68, 1.78, 47.22], [4.42, 11.37, 47.16], [3.44, 0.3, 46.83], [1.01, 8.4, 46.94], [2.19, 12.17, 45.96], [1.17, 8.76, 45.4], [0.61, 10.25, 45.1], [2.73, 8.71, 44.95], [1.07, 11.76, 44.83], [0.3, 7.73, 44.49], [1.74, 11.91, 43.38], [0.07, 7.3, 42.95], [3.41, 1.69, 42.75], [4.24, 11.44, 42.63], [2.95, 0.17, 42.44], [0.93, 8.28, 42.0], [2.44, 0.05, 40.91], [1.23, 8.73, 40.48], [0.77, 10.26, 40.28], [2.81, 8.66, 40.17], [1.22, 11.78, 39.97], [0.36, 7.75, 39.53], [1.74, 11.91, 38.45], [0.07, 7.3, 38.01], [3.41, 1.69, 37.82], [4.24, 11.44, 37.7], [2.95, 0.17, 37.5], [0.93, 8.28, 37.06], [2.44, 0.05, 35.98], [1.23, 8.73, 35.54], [0.77, 10.26, 35.35], [2.81, 8.66, 35.23], [1.22, 11.78, 35.03], [0.52, 7.85, 34.43], [1.71, 11.76, 33.5], [0.02, 7.08, 33.11], [3.41, 1.45, 33.16], [4.27, 11.23, 32.87], [3.0, 12.2, 32.64], [0.39, 7.67, 31.64], [2.57, 12.15, 31.08], [1.69, 8.08, 30.77], [1.86, 9.66, 30.93], [2.91, 7.28, 31.46], [1.59, 11.12, 30.27], [1.93, 11.07, 28.71], [3.12, 3.3, 49.41], [3.11, 3.24, 47.9], [6.57, 9.93, 47.22], [7.3, 7.3, 47.16], [6.32, 8.45, 46.83], [3.89, 4.33, 46.94], [5.07, 8.09, 45.96], [4.05, 4.68, 45.4], [3.49, 6.18, 45.1], [5.61, 4.64, 44.95], [3.96, 7.69, 44.83], [3.18, 3.65, 44.49], [4.62, 7.83, 43.38], [2.95, 3.22, 42.95], [6.29, 9.84, 42.75], [7.12, 7.37, 42.63], [5.84, 8.32, 42.44], [3.81, 4.21, 42.0], [5.32, 8.2, 40.91], [4.11, 4.66, 40.48], [3.65, 6.19, 40.28], [5.69, 4.58, 40.17], [4.1, 7.71, 39.97], [3.24, 3.68, 39.53], [4.62, 7.83, 38.45], [2.95, 3.22, 38.01], [6.29, 9.84, 37.82], [7.12, 7.37, 37.7], [5.84, 8.32, 37.5], [3.81, 4.21, 37.06], [5.32, 8.2, 35.98], [4.11, 4.66, 35.54], [3.65, 6.19, 35.35], [5.69, 4.58, 35.23], [4.1, 7.71, 35.03], [3.33, 3.72, 34.47], [4.61, 8.01, 33.55], [2.85, 2.96, 33.12], [6.48, 9.8, 32.85], [7.06, 7.2, 33.2], [5.97, 8.28, 32.73], [3.39, 3.55, 31.71], [5.47, 7.9, 31.22], [4.69, 4.36, 31.26], [4.86, 5.55, 32.39], [5.9, 3.41, 30.89], [4.39, 6.71, 31.31], [4.38, 5.54, 30.09]], "largest_force_eV_per_A": 0.057}, "notes_on_the_results": {"warnings": ["The slab of SiO₂ carries a field, by which its levels are put 0.13 eV higher at the interface than in its middle. The values are less sure for that.", "Alone, the slab of SiO₂ has states deep in its gap, as a face that isn't fully reconstructed does. Its bare levels, the dipole and the work may therefore be far from a real surface's, and so may the line-up where the crystals hardly bond.", "The joined cell has rearranged, moving an atom of Se in CdSe by 1.2 Å and an atom of O in SiO₂ by 2.8 Å, and another search could end elsewhere.", "Alone, the slab of SiO₂ has rearranged, moving an atom of O by 2.8 Å. Its bare levels are that slab's, and the work is measured against it.", "The comparison with measurements ranked the pairs of endings by their works of separation less the learned potential's costs of cutting their faces, and wasn't repeated with this ranking."], "why_null": "Values of work_of_separation_J_per_m2 and other_endings that aren't known to be sound are left out."}, "run_times": ["structure search with the learned potential PET-MAD and D3 (232 atoms): 800 s on 16 vCPUs (AMD EPYC).", "r²SCAN+rVV10 potentials and edges of a bulk crystal in our DFT code, 2 runs (2 to 12 atoms): 4 to 6 s each on 16 vCPUs (AMD EPYC, Intel Xeon).", "HSE06 band edges of a bulk crystal in our DFT code, 2 runs (2 to 12 atoms): 8 to 11 s each on 16 vCPUs (AMD EPYC, Intel Xeon).", "r²SCAN+rVV10 relaxation of a slab in our DFT code, 5 runs (88 to 232 atoms): 49 to 790 s each on 16 vCPUs (AMD EPYC, Intel Xeon).", "r²SCAN+rVV10 single point of a slab in our DFT code, 5 runs (88 to 232 atoms): 69 to 654 s each on 16 vCPUs (AMD EPYC).", "r²SCAN+rVV10 single points of two or three slabs that differ in their far faces, for the ranking, in our DFT code (48 atoms): 127 s on 16 vCPUs (Intel Xeon).", "HSE06 band edges of CdSe, at listed points and over the zone, in our DFT code (2 atoms): 10 s on 16 vCPUs (AMD EPYC).", "HSE06 band edges of SiO₂, at listed points and over the zone, in our DFT code (12 atoms): 13 s on 16 vCPUs (AMD EPYC)."]}